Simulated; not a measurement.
{"formula": "Sr3In2Si4", "space_group": "C2/m", "property": "plasma frequency and Fermi velocity", "method": {"name": "r²SCAN", "program": "The DFT code and BoltzTraP2 26.3.1", "known_error": "In our tests on 28 metals, its plasma frequencies missed the measured ones by 13% in the median and were mostly too high, most of all in the magnets Fe and FeSn, at 1.7 and 2.6 times the measured."}, "notes": ["BoltzTraP2 interpolated the bands from 6697 irreducible k-points. The sums over the Fermi surface are at 300 K, without spin–orbit coupling. The plasma frequency is Drude's, unscreened. All electrons are taken to have one mean free path λ, which isn't calculated. Correlations that make electrons heavier are left out."], "values": {"plasma_frequency_eV": 1.71, "rms_fermi_velocity_1e5_m_per_s": 4.41, "resistivity_times_mean_free_path_1e-16_ohm_m2": 79.0, "lowest_plasma_frequency_eV": 1.12, "highest_plasma_frequency_eV": 2.01, "resistivity_times_mean_free_path_along_best_axis_1e-16_ohm_m2": 58.8, "resistivity_times_mean_free_path_along_worst_axis_1e-16_ohm_m2": 156}, "structure": {"cell": {"a": 12.82, "b": 4.234, "c": 9.133, "beta": 110.84}, "sites": [["Sr", "2a", 0, 0, 0], ["Sr", "4i", 0.3966, 0, 0.3142], ["In", "4i", 0.3007, 0, 0.6657], ["Si", "4i", 0.0988, 0, 0.3932], ["Si", "4i", 0.2838, 0, 0.9574]], "relaxed_in": "r²SCAN", "starting_structure": "a guess, made by putting other elements into a known structure and scaling its cell"}, "ground_state": {"method": "r²SCAN", "program": "dft", "energy_above_hull_meV_per_atom": 110, "magnetic_order": "none"}, "notes_on_the_results": {"notes": ["The plasma frequency is 2.01 eV along b, 1.85 at 10° from [10−1] and 1.12 at 11° from [101], with a root mean square of 1.71. On their own k-mesh, these sums have 0.15 states per eV and atom at the Fermi level.", "The resistivity times λ is 58.8 × 10⁻¹⁶ Ω m² along b, 68.7 at 6° from [10−1] and 156 at 14° from [101], with a harmonic mean of 79.0."]}, "run_times": {"this_property": ["r²SCAN single point with band energies, 11 runs (9 atoms, 225 k-points): from 10 s (bands at 262 k-points) to 44 s (bands at 2,232 k-points) on 16 vCPUs, summing to 4.8 min.", "BoltzTraP2, band interpolation and Boltzmann transport, 4 runs (9 atoms, 6 bands): from 4 s (104 irreducible k-points) to 23 s (2,018 irreducible k-points) on 4 vCPUs (AMD EPYC), summing to 37 s.", "BoltzTraP2, band interpolation and Boltzmann transport (9 atoms, 6 bands, 6,697 irreducible k-points): 1.7 min on 32 vCPUs (Intel Xeon).", "Together these used 2.2 vCPU-hours."]}}